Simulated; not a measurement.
{"formula": "Ti5Sn3Se", "space_group": "P6_3/mcm", "property": "Bader charges", "method": {"name": "r²SCAN, with Bader's analysis of the density", "program": "our DFT code", "known_error": "In our tests on over 100 crystals, our DFT code's and VASP's mean charges of an element differed by 0.01 e in the median, and by about 0.3 e at most, in perchlorates, where our DFT code's match a calculation with all the electrons."}, "notes": ["Sites are numbered by element in the order of the structure's list, and are given only where an element's atoms differ by 0.05 e or more.", "A Bader charge is not an oxidation state: in a salt it's usually smaller, and in an alloy it also counts how the atoms share the space.", "Our own script averages the atoms' charges, and gives any maximum of the density on a bond between two like atoms of a non-metal or metalloid to those atoms.", "Electrons between the atoms, as in an electride, count as an atom's unless the density has a maximum there.", "The values leave out spin–orbit coupling."], "structure": {"cell": {"a": 8.168, "c": 5.727}, "sites": [["Ti", "4d", "1/3", "2/3", 0], ["Ti", "6g", 0.2602, 0, 0.25], ["Sn", "6g", 0.6011, 0, 0.25], ["Se", "2b", 0, 0, 0]], "relaxed_in": "r²SCAN", "starting_structure": "a guess, made by putting other elements into another crystal's structure, and relaxing or resizing it with learned potentials"}, "values": {"mean_charges_e": {"Ti": 1.13, "Sn": -1.46, "Se": -1.26}, "charges_of_unlike_sites_e": {"Ti1": 1.02, "Ti2": 1.2}, "mean_basin_volumes_Å3": {"Ti": 12.2, "Sn": 27.9, "Se": 20.6}}, "ground_state": {"method": "r²SCAN", "program": "our DFT code", "energy_above_hull_meV_per_atom": 3, "magnetic_order": "none"}, "run_times": {"this_property": ["Our DFT code, r²SCAN single point with Bader charges (18 atoms, 324 k-points): 45 s on 4 vCPUs (AMD EPYC)."]}}